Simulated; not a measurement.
{"material": "R-3m Ti₅Al₂C₃(0001) on Pm-3m SrTiO₃(100)", "family": "metals on semiconductors and insulators", "design": {"substrate": "SrTiO3", "film": "Ti5Al2C3", "fit": 1}, "method": "One abrupt interface between two stoichiometric slabs in vacuum, at 0 K, with the film strained to the substrate. Each crystal was relaxed beforehand in r²SCAN+rVV10 in VASP. The learned potential PET-MAD ranked its faces and endings, and with D3 chose the arrangement, and but for a ferromagnet set the film's thinning and inner displacements and each slab's far face, which DFT holds as they are. r²SCAN+rVV10 in our DFT code (PAW, 480 eV, dipole correction) relaxed up to 6 Å on each side of the interface, and the same atoms of each slab alone, for up to three pairs of endings. The values are those of the pair with the highest work of separation less what its two cuts cost in the potential. Band edges are those of the unstrained bulk crystals in HSE06, plus any spin–orbit shift from r²SCAN in VASP, lined up by the atoms' potentials in each slab's middle, and followed to the interface along any field there.", "check_against_measurements": {"summary": "The barriers were compared with published measurements on 249 pairs, whatever face was measured and with a pair's two barriers related by its measured gap, and were 0.45 eV off for electrons and 0.53 for holes (root mean square), with the largest misses on wide gaps. Their differences between two substrates under one metal beat predicting none, though for electrons only narrowly without the gaps of over 5 eV, but those between two metals on one substrate didn't: they were 0.44 eV off against 0.38, though 70% of those measured at 0.2 eV or more had the right sign. The works were compared with those of 62 pairs, mostly from liquid drops on ceramics or glass and then raised by 28% (the median by which the solid metals' calculated surface energies exceed their liquids' measured surface tensions), and were 0.76 J/m² too high on average, most of all on nitrides, SiC and diamond, and their differences were worse than predicting none (1.04 against 0.54 J/m²). The dipole is unchecked. Where two metals' barriers were calculated to differ by 0.65 eV or more, the measured difference was typically a third of that, so a ranking of metals is the calculation's, and may not hold in real contacts. The 25 electron barriers that were calculated at 0.6 eV or less, with 1.5 eV or more for holes, were 0.5 eV too low on average. About a fifth of the library was added after this comparison: most of its magnets, ordered alloys and semimetals, every crystal of over 24 atoms, and those with Pr, Nd or a noble gas. Eleven electron barriers with those metals, seven of them Cr's, were then 0.77 eV off, or 0.43 without Cr on BN, which was 2.2 eV too low. Three more were stopped unfinished.", "properties": {"electron barrier": {"bar": "missed, with an error in a change of substrate of 0.63 eV, against a bar of 0.40 and 1.31 for predicting no change", "least_change_taken_as_resolved": "0.65 eV"}, "hole barrier": {"bar": "missed, with an error in a change of substrate of 0.80 eV, against a bar of 0.40 and 1.71 for predicting no change", "least_change_taken_as_resolved": "0.8 eV"}}, "failed": {"a barrier's change between two metals on one substrate": "an error of 0.44 eV, against a bar of 0.40 and 0.38 for predicting no change", "work of separation": "an error in a change of 1.04 J/m², against a bar of 0.45 and 0.54 for predicting no change"}}, "warnings": ["Nothing tests whether the two crystals would react, or whether this interface could be grown. Other faces, endings or oxygen contents can give very different values."], "caution": "Some of these results are doubtful; see the notes after them.", "substrate": {"formula": "SrTiO3", "space_group": "Pm-3m", "lattice_lengths_A": [3.902, 3.902, 3.902], "face": "(100)", "cells_in_the_ending": 1, "outer_planes_before_relaxing": "TiO₂, SrO at 2.0 Å", "hse06_gap_eV": 3.34, "spin_orbit_coupling_included": true, "bare_ionisation_energy_eV": 7.16, "bare_electron_affinity_eV": 3.83}, "film": {"formula": "Ti5Al2C3", "space_group": "R-3m", "lattice_lengths_A": [3.061, 3.061, 48.44], "face": "(0001)", "cells_in_the_ending": 1, "outer_planes_before_relaxing": "Ti, C at 1.1 Å, Ti at 2.4 Å", "bare_work_function_eV": 4.73}, "fit": "9 cells of Ti₅Al₂C₃(0001) on 5 of SrTiO₃(100), with [10-10] along [011], in 76.1 Å² and 215 atoms; the film is strained by +4.1% and +0.1% in the plane and −1.1% along its normal", "values": {"electron_barrier_eV": 0.08, "hole_barrier_eV": 3.25, "work_of_separation_J_per_m2": 3.21, "shortest_distance_across_A": 2.05, "interface_dipole_eV": 0.82}, "standard_errors": {"electron_barrier_eV": 0.2, "hole_barrier_eV": 0.2}, "definitions": {"electron_barrier_eV": "The substrate's conduction edge less the Fermi level.", "hole_barrier_eV": "The Fermi level less the substrate's valence edge.", "work_of_separation_J_per_m2": "The energy to part the interface into two relaxed slabs, with the film still strained.", "shortest_distance_across_A": "The shortest distance between an atom of the substrate and one of the film.", "interface_dipole_eV": "How far joining raises the film's levels against the substrate's, from where a common vacuum level puts them.", "standard_errors": "Rough allowances for tied endings, a field in a slab or charge in r²SCAN's bands. They aren't statistical, and leave out the method's own error."}, "search": ["the learned potential PET-MAD, with D3's dispersion, relaxed 48 placings of 6 pairs of endings, and has a work of separation of 3.57 J/m² for this one", "SrTiO₃ ends, before relaxing and in one cell of its face, in TiO₂, SrO at 2.0 Å", "Ti₅Al₂C₃ ends, before relaxing and in one cell of its face, in Ti, C at 1.1 Å, Ti at 2.4 Å"], "other_endings": ["in the same DFT with Ti₅Al₂C₃ ending in Al, Ti at 2.3 Å, which ranks 1.20 J/m² behind: electron barrier 0.09 eV, hole barrier 3.24 eV, dipole +0.49 eV and work of separation 2.05 J/m²", "in the same DFT with Ti₅Al₂C₃ ending in Al, Ti at 2.3 Å, which ranks 1.23 J/m² behind: electron barrier 0.09 eV, hole barrier 3.25 eV, dipole +0.44 eV and work of separation 1.98 J/m²"], "bonding": "shortest distance across 2.05 Å (Ti–O, the film's atom first); contacts within 1.17 times their covalent radii and 0.7 Å of both atoms' shortest: Ti–O 15.8 per nm² at 2.05–2.27 Å, Ti–Ti 6.6 per nm² at 2.70–2.76 Å", "structure": {"cell_A": [[3.902, 3.902, 0.0], [-11.706, 7.804, 0.0], [0.0, 0.0, 48.0]], "symbols": "Sr O Ti O O Sr O Ti O O Sr O Ti O O Sr O Ti O O Sr O Ti O O Sr O Ti O O Sr O Ti O O Sr O Ti O O Sr O Ti O O Sr O Ti O O Sr O Ti O O Sr O Ti O O Sr O Ti O O Sr O Ti O O Sr O Ti O O Sr O Ti O O Sr O Ti O O Sr O Ti O O Sr O Ti O O Sr O Ti O O Sr O Ti O O Sr O Ti O O Sr O Ti O O Sr O Ti O O Sr O Ti O O Al Ti C Ti Al Ti C Ti C Ti Al Ti C Ti Al Ti C Ti C Ti Al Ti C Ti Al Ti C Ti C Ti Al Ti C Ti Al Ti C Ti C Ti Al Ti C Ti Al Ti C Ti C Ti Al Ti C Ti Al Ti C Ti C Ti Al Ti C Ti Al Ti C Ti C Ti Al Ti C Ti Al Ti C Ti C Ti Al Ti C Ti Al Ti C Ti C Ti", "substrate_atoms": 125, "positions_from_the_learned_potential_A": [[-7.8, 7.81, 7.54], [-5.86, 9.75, 7.33], [-5.85, 9.76, 9.24], [-7.81, 9.75, 9.28], [-5.85, 7.8, 9.28], [-7.8, 7.8, 11.29], [-5.85, 9.75, 11.25], [-5.85, 9.76, 13.18], [-7.8, 9.76, 13.18], [-5.85, 7.8, 13.18], [-7.8, 7.8, 15.13], [-5.85, 9.76, 15.13], [-5.85, 9.76, 17.08], [-7.8, 9.76, 17.08], [-5.85, 7.8, 17.08], [-7.8, 7.8, 19.03], [-5.85, 9.76, 19.03], [-5.87, 9.75, 20.94], [-7.81, 9.72, 21.01], [-5.83, 7.79, 21.03], [-7.84, 7.8, 22.86], [-5.87, 9.74, 22.94], [-5.89, 9.75, 24.83], [-7.85, 10.01, 25.01], [-6.13, 7.8, 25.06], [-3.9, 3.9, 7.54], [-1.95, 5.85, 7.33], [-1.95, 5.85, 9.24], [-3.9, 5.85, 9.28], [-1.95, 3.9, 9.28], [-3.9, 3.9, 11.29], [-1.95, 5.85, 11.25], [-1.95, 5.85, 13.18], [-3.9, 5.85, 13.18], [-1.95, 3.9, 13.18], [-3.9, 3.9, 15.13], [-1.95, 5.85, 15.13], [-1.95, 5.85, 17.08], [-3.9, 5.85, 17.08], [-1.95, 3.9, 17.08], [-3.9, 3.9, 19.03], [-1.95, 5.85, 19.03], [-1.93, 5.87, 20.95], [-3.89, 5.85, 21.07], [-1.95, 3.91, 21.07], [-3.88, 3.93, 22.84], [-1.8, 6.0, 23.0], [-1.99, 5.83, 24.91], [-3.89, 6.0, 24.98], [-1.8, 3.93, 24.98], [-3.9, 7.81, 7.54], [-5.86, 5.85, 7.33], [-5.85, 5.85, 9.24], [-7.81, 5.85, 9.28], [-1.95, 7.8, 9.28], [-3.9, 7.8, 11.29], [-5.85, 5.85, 11.25], [-5.85, 5.85, 13.18], [-7.8, 5.85, 13.18], [-5.85, 3.9, 13.18], [-3.9, 7.8, 15.13], [-5.85, 5.85, 15.13], [-5.85, 5.85, 17.08], [-7.8, 5.85, 17.08], [-5.85, 3.9, 17.08], [-3.9, 7.8, 19.03], [-5.85, 5.85, 19.03], [-5.86, 5.85, 20.93], [-7.8, 5.86, 21.01], [-5.85, 3.91, 20.98], [-3.91, 7.82, 22.85], [-5.88, 5.77, 22.99], [-5.87, 5.9, 24.84], [-7.81, 5.59, 25.07], [-5.71, 4.01, 25.49], [-11.7, 7.81, 7.54], [-9.76, 9.75, 7.33], [1.95, 1.95, 9.24], [-0.0, 1.95, 9.28], [-9.76, 7.8, 9.28], [-11.7, 7.8, 11.29], [-9.76, 9.75, 11.25], [1.95, 1.95, 13.18], [0.0, 1.95, 13.18], [-9.76, 7.8, 13.18], [0.0, 0.0, 15.13], [1.95, 1.95, 15.13], [1.95, 1.95, 17.08], [0.0, 1.95, 17.08], [-9.76, 7.8, 17.08], [0.0, 0.0, 19.03], [1.95, 1.95, 19.03], [1.94, 1.94, 20.94], [-0.01, 1.97, 21.03], [-9.78, 7.8, 21.01], [-7.81, 11.68, 22.86], [-9.77, 9.74, 22.94], [-9.76, 9.73, 24.84], [-0.0, 1.68, 25.06], [-9.51, 7.75, 25.01], [0.0, 3.9, 7.54], [-1.95, 1.95, 7.33], [-1.95, 1.95, 9.24], [-0.0, 5.85, 9.28], [1.95, 3.9, 9.28], [0.0, 3.9, 11.29], [-1.95, 1.95, 11.25], [-1.95, 1.95, 13.18], [-0.0, 5.85, 13.18], [1.95, 3.9, 13.18], [0.0, 3.9, 15.13], [-1.95, 1.95, 15.13], [-1.95, 1.95, 17.08], [-0.0, 5.85, 17.08], [1.95, 3.9, 17.08], [0.0, 3.9, 19.03], [-1.95, 1.95, 19.03], [-1.96, 1.95, 20.93], [0.01, 5.86, 20.98], [1.97, 3.9, 21.02], [0.01, 3.9, 22.85], [-2.03, 1.92, 22.99], [-1.9, 1.94, 24.84], [0.13, 6.0, 25.5], [1.7, 3.9, 25.07], [-5.76, 6.37, 40.67], [-5.35, 4.62, 38.46], [-4.05, 5.92, 37.32], [-5.79, 6.35, 36.19], [-5.36, 4.61, 33.96], [-5.79, 6.35, 31.68], [-4.06, 5.92, 30.65], [-5.36, 4.62, 29.37], [-5.81, 6.3, 28.02], [-3.98, 5.9, 27.07], [-7.93, 8.54, 40.67], [-7.52, 6.79, 38.46], [-6.22, 8.09, 37.32], [-7.96, 8.52, 36.19], [-7.53, 6.78, 33.96], [-7.96, 8.51, 31.68], [-6.23, 8.08, 30.64], [-7.53, 6.76, 29.34], [-7.92, 8.53, 28.06], [-6.19, 8.07, 27.07], [-4.9, 9.4, 40.67], [-4.49, 7.65, 38.46], [-7.09, 5.05, 37.32], [-4.92, 9.39, 36.19], [-4.5, 7.64, 33.96], [-4.93, 9.38, 31.68], [-7.09, 5.05, 30.64], [-4.5, 7.65, 29.36], [-4.93, 9.4, 28.08], [-7.12, 4.95, 27.02], [1.61, 2.9, 40.67], [-9.69, 8.95, 38.46], [-8.39, 10.25, 37.32], [1.58, 2.88, 36.19], [-9.7, 8.94, 33.96], [1.58, 2.88, 31.68], [-8.39, 10.26, 30.64], [-9.68, 8.98, 29.36], [1.59, 2.88, 28.08], [-8.3, 10.25, 27.04], [-10.97, 7.67, 40.67], [-6.65, 9.82, 38.46], [-9.26, 7.22, 37.32], [-10.99, 7.65, 36.19], [-6.66, 9.81, 33.96], [-11.0, 7.65, 31.68], [-9.25, 7.22, 30.64], [-6.63, 9.83, 29.36], [-10.98, 7.69, 28.06], [-9.26, 7.31, 27.04], [-0.56, 5.07, 40.67], [-0.15, 3.32, 38.46], [1.15, 4.62, 37.32], [-0.58, 5.05, 36.19], [-0.16, 3.31, 33.96], [-0.59, 5.05, 31.68], [1.15, 4.61, 30.64], [-0.16, 3.31, 29.36], [-0.61, 5.04, 28.15], [1.05, 4.6, 27.02], [-1.43, 2.03, 40.67], [2.88, 4.19, 38.46], [0.28, 1.58, 37.32], [-1.45, 2.02, 36.19], [2.87, 4.18, 33.96], [-1.46, 2.01, 31.68], [0.28, 1.58, 30.64], [2.86, 4.18, 29.34], [-1.51, 2.0, 28.02], [0.26, 1.62, 27.07], [-2.73, 7.24, 40.67], [-2.32, 5.49, 38.46], [-1.02, 6.79, 37.32], [-2.75, 7.22, 36.19], [-2.33, 5.48, 33.96], [-2.76, 7.21, 31.68], [-1.02, 6.79, 30.65], [-2.32, 5.48, 29.4], [-2.76, 7.2, 28.15], [-1.0, 6.81, 27.09], [-3.6, 4.2, 40.67], [-3.19, 2.45, 38.46], [-1.88, 3.75, 37.32], [-3.62, 4.18, 36.19], [-3.2, 2.44, 33.96], [-3.63, 4.18, 31.68], [-1.89, 3.74, 30.65], [-3.18, 2.44, 29.37], [-3.61, 4.19, 28.11], [-1.9, 3.83, 27.06]], "relaxed_positions_A": [[-7.8, 7.81, 7.54], [-5.86, 9.75, 7.33], [-5.85, 9.76, 9.24], [-7.81, 9.75, 9.28], [-5.85, 7.8, 9.28], [-7.8, 7.8, 11.29], [-5.85, 9.75, 11.25], [-5.85, 9.76, 13.18], [-7.8, 9.76, 13.18], [-5.85, 7.8, 13.18], [-7.8, 7.8, 15.13], [-5.85, 9.76, 15.13], [-5.85, 9.76, 17.08], [-7.8, 9.76, 17.08], [-5.85, 7.8, 17.08], [-7.8, 7.8, 19.03], [-5.85, 9.76, 19.03], [-5.86, 9.76, 20.95], [-7.81, 9.74, 21.02], [-5.85, 7.8, 21.02], [-7.82, 7.81, 22.88], [-5.85, 9.72, 22.98], [-5.87, 9.77, 24.88], [-7.83, 10.08, 25.05], [-6.14, 7.8, 25.1], [-3.9, 3.9, 7.54], [-1.95, 5.85, 7.33], [-1.95, 5.85, 9.24], [-3.9, 5.85, 9.28], [-1.95, 3.9, 9.28], [-3.9, 3.9, 11.29], [-1.95, 5.85, 11.25], [-1.95, 5.85, 13.18], [-3.9, 5.85, 13.18], [-1.95, 3.9, 13.18], [-3.9, 3.9, 15.13], [-1.95, 5.85, 15.13], [-1.95, 5.85, 17.08], [-3.9, 5.85, 17.08], [-1.95, 3.9, 17.08], [-3.9, 3.9, 19.03], [-1.95, 5.85, 19.03], [-1.96, 5.85, 20.96], [-3.9, 5.85, 21.04], [-1.95, 3.9, 20.99], [-3.96, 3.92, 22.83], [-1.89, 5.82, 22.97], [-2.09, 5.85, 24.87], [-3.93, 5.98, 25.03], [-1.46, 4.0, 25.03], [-3.9, 7.81, 7.54], [-5.86, 5.85, 7.33], [-5.85, 5.85, 9.24], [-7.81, 5.85, 9.28], [-1.95, 7.8, 9.28], [-3.9, 7.8, 11.29], [-5.85, 5.85, 11.25], [-5.85, 5.85, 13.18], [-7.8, 5.85, 13.18], [-5.85, 3.9, 13.18], [-3.9, 7.8, 15.13], [-5.85, 5.85, 15.13], [-5.85, 5.85, 17.08], [-7.8, 5.85, 17.08], [-5.85, 3.9, 17.08], [-3.9, 7.8, 19.03], [-5.85, 5.85, 19.03], [-5.87, 5.86, 20.95], [-7.81, 5.85, 21.02], [-5.85, 3.9, 21.01], [-3.92, 7.83, 22.86], [-5.87, 5.82, 22.98], [-5.89, 5.87, 24.88], [-7.73, 5.44, 25.15], [-5.51, 3.74, 25.08], [-11.7, 7.81, 7.54], [-9.76, 9.75, 7.33], [1.95, 1.95, 9.24], [-0.0, 1.95, 9.28], [-9.76, 7.8, 9.28], [-11.7, 7.8, 11.29], [-9.76, 9.75, 11.25], [1.95, 1.95, 13.18], [0.0, 1.95, 13.18], [-9.76, 7.8, 13.18], [0.0, 0.0, 15.13], [1.95, 1.95, 15.13], [1.95, 1.95, 17.08], [0.0, 1.95, 17.08], [-9.76, 7.8, 17.08], [0.0, 0.0, 19.03], [1.95, 1.95, 19.03], [1.96, 1.95, 20.96], [-0.01, 1.97, 21.04], [-9.77, 7.79, 21.01], [-7.77, 11.69, 22.85], [-9.75, 9.69, 22.98], [-9.72, 9.82, 24.87], [0.1, 1.62, 25.12], [-9.37, 7.7, 25.09], [0.0, 3.9, 7.54], [-1.95, 1.95, 7.33], [-1.95, 1.95, 9.24], [-0.0, 5.85, 9.28], [1.95, 3.9, 9.28], [0.0, 3.9, 11.29], [-1.95, 1.95, 11.25], [-1.95, 1.95, 13.18], [0.0, 5.85, 13.18], [1.95, 3.9, 13.18], [0.0, 3.9, 15.13], [-1.95, 1.95, 15.13], [-1.95, 1.95, 17.08], [0.0, 5.85, 17.08], [1.95, 3.9, 17.08], [0.0, 3.9, 19.03], [-1.95, 1.95, 19.03], [-1.95, 1.97, 20.94], [0.01, 5.85, 21.01], [1.97, 3.91, 21.05], [0.01, 3.94, 22.83], [-1.98, 2.02, 23.03], [-1.74, 2.0, 24.87], [0.61, 6.29, 25.91], [1.67, 3.96, 25.06], [-5.74, 6.43, 40.77], [-5.33, 4.68, 38.57], [-4.03, 5.98, 37.42], [-5.77, 6.41, 36.29], [-5.34, 4.67, 34.06], [-5.78, 6.41, 31.79], [-4.04, 5.98, 30.74], [-5.35, 4.67, 29.46], [-5.8, 6.38, 28.17], [-4.03, 5.97, 27.14], [-7.91, 8.6, 40.77], [-7.5, 6.85, 38.57], [-6.2, 8.15, 37.42], [-7.94, 8.58, 36.29], [-7.51, 6.84, 34.06], [-7.94, 8.58, 31.79], [-6.2, 8.15, 30.74], [-7.51, 6.84, 29.46], [-7.92, 8.59, 28.15], [-6.18, 8.12, 27.14], [-4.88, 9.47, 40.77], [-4.47, 7.72, 38.57], [-7.07, 5.11, 37.42], [-4.9, 9.45, 36.29], [-4.48, 7.71, 34.06], [-4.91, 9.44, 31.79], [-7.07, 5.11, 30.74], [-4.48, 7.71, 29.47], [-4.92, 9.46, 28.18], [-7.13, 5.1, 27.17], [1.63, 2.96, 40.77], [-9.67, 9.02, 38.57], [-8.37, 10.32, 37.42], [1.6, 2.95, 36.29], [-9.68, 9.01, 34.06], [1.6, 2.94, 31.79], [-8.37, 10.32, 30.73], [-9.66, 9.03, 29.48], [1.62, 2.93, 28.15], [-8.28, 10.3, 27.12], [-10.95, 7.73, 40.77], [-6.63, 9.88, 38.57], [-9.24, 7.28, 37.42], [-10.97, 7.72, 36.29], [-6.64, 9.87, 34.06], [-10.98, 7.71, 31.79], [-9.24, 7.29, 30.73], [-6.62, 9.89, 29.48], [-10.96, 7.73, 28.16], [-9.24, 7.35, 27.13], [-0.54, 5.13, 40.77], [-0.13, 3.38, 38.57], [1.17, 4.68, 37.42], [-0.57, 5.11, 36.29], [-0.14, 3.37, 34.06], [-0.57, 5.11, 31.79], [1.16, 4.68, 30.73], [-0.15, 3.38, 29.44], [-0.59, 5.1, 28.17], [1.11, 4.69, 27.12], [-1.41, 2.09, 40.77], [2.9, 4.25, 38.57], [0.3, 1.65, 37.42], [-1.43, 2.08, 36.29], [2.89, 4.24, 34.06], [-1.44, 2.07, 31.79], [0.3, 1.65, 30.73], [2.89, 4.24, 29.45], [-1.46, 2.07, 28.14], [0.32, 1.66, 27.16], [-2.71, 7.3, 40.77], [-2.3, 5.55, 38.57], [-1.0, 6.85, 37.42], [-2.73, 7.28, 36.29], [-2.31, 5.54, 34.06], [-2.74, 7.28, 31.79], [-1.0, 6.84, 30.73], [-2.3, 5.54, 29.45], [-2.76, 7.27, 28.16], [-0.95, 6.85, 27.1], [-3.58, 4.26, 40.77], [-3.17, 2.51, 38.57], [-1.87, 3.81, 37.42], [-3.6, 4.25, 36.29], [-3.18, 2.5, 34.06], [-3.61, 4.24, 31.79], [-1.87, 3.81, 30.73], [-3.17, 2.5, 29.47], [-3.62, 4.25, 28.17], [-1.96, 3.81, 27.07]], "largest_force_eV_per_A": 0.074}, "notes_on_the_results": {"known_limit": "The crystals have begun to react or mix, which the values include, where atoms have lost at least half of their shortest bonds to their own crystal and are bonded to the other: 1 O of SrTiO₃ (from Ti to Ti). Against measurements of liquid metals on crystals with a gap, this method's works of separation did worse than predicting no change. They are those of ideal, clean faces, and can be many times the measured ones, above all on diamond, SiC and nitrides. Where a line on other endings gives only their values, their warnings weren't printed. Such an ending may have a field, charge in its bands, next to no gap or rearranged atoms, as about half of those in a test of junctions did.", "warnings": ["The Fermi level has reached r²SCAN's own conduction band, whose carriers hold it back, so the barriers are less sure. The edges are read just behind the relaxed atoms.", "The interface has rearranged, moving an atom of O in SrTiO₃ by 1.3 Å. The work includes that, and another search could end elsewhere."]}, "run_times": ["structure search with the learned potential PET-MAD and D3 (215 atoms): 466 s on 16 vCPUs (AMD EPYC).", "r²SCAN+rVV10 potentials and edges of a bulk crystal in our DFT code (5 atoms): 4 s on 16 vCPUs (AMD EPYC).", "HSE06 band edges of a bulk crystal in our DFT code (5 atoms): 5 s on 16 vCPUs (Intel Xeon).", "r²SCAN+rVV10 relaxation of a slab in our DFT code, 7 runs (90 to 215 atoms): 79 to 2,086 s each on 16 vCPUs (AMD EPYC).", "r²SCAN+rVV10 single point of a slab in our DFT code, 7 runs (90 to 215 atoms): 72 to 367 s each on 16 vCPUs (AMD EPYC, Intel Xeon)."]}